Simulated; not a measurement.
{"material": "Fm-3m Rh(110) on Pna2₁ MgSiN₂(010)", "family": "metals on semiconductors and insulators", "design": {"substrate": "MgSiN2", "film": "Rh", "fit": 1}, "method": "One abrupt interface between two stoichiometric slabs in vacuum, at 0 K, with the film strained to the substrate. Indices are on the axes of each space group's standard setting. Each crystal was relaxed beforehand in r²SCAN+rVV10 in VASP. The learned potential PET-MAD ranked its faces and endings, and with D3 chose the arrangement, and but for magnetic metals and some other magnets set the film's thinning and inner displacements and each slab's far face, which DFT holds as they are. r²SCAN+rVV10 in our DFT code (PAW, 480 eV, dipole correction) relaxed up to 6 Å on each side of the interface, and the same atoms of each slab alone, for up to three pairs of endings. The values are those of the pair with the highest work of separation less the cost of its two cuts, which is the potential's less what the bare slabs gain in DFT. Band edges are those of the unstrained bulk crystals in HSE06, plus any spin–orbit shift from r²SCAN in VASP, lined up by the atoms' potentials in each slab's middle, and followed to the interface along any field there.", "check_against_measurements": {"summary": "The barriers were compared with published measurements on 249 pairs, whatever face was measured and with a pair's two barriers related by its measured gap, and were 0.45 eV off for electrons and 0.53 for holes (root mean square), with the largest misses on wide gaps. Their differences between two substrates under one metal beat predicting none, though for electrons only narrowly without the gaps of over 5 eV, but those between two metals on one substrate didn't: they were 0.44 eV off against 0.38, though 70% of those measured at 0.2 eV or more had the right sign. The works were compared with those of 62 pairs, mostly from liquid drops on ceramics or glass and then raised by 28% (the median by which the solid metals' calculated surface energies exceed their liquids' measured surface tensions), and were 0.76 J/m² too high on average, most of all on nitrides, SiC and diamond, and their differences were worse than predicting none (1.04 against 0.54 J/m²). The dipole is unchecked. Where two metals' barriers were calculated to differ by 0.65 eV or more, the measured difference was typically a third of that, so a ranking of metals is the calculation's, and may not hold in real contacts. The 25 electron barriers that were calculated at 0.6 eV or less, with 1.5 eV or more for holes, were 0.5 eV too low on average. About a fifth of the library was added after this comparison: most of its magnets, ordered alloys and semimetals, every crystal of over 24 atoms, and those with Pr, Nd or a noble gas. Eleven electron barriers with those metals, seven of them Cr's, were then 0.77 eV off, or 0.43 without Cr on BN, which was 2.2 eV too low. Three more were stopped unfinished.", "properties": {"electron barrier": {"bar": "missed, with an error in a change of substrate of 0.63 eV, against a bar of 0.40 and 1.31 for predicting no change", "least_change_taken_as_resolved": "0.65 eV"}, "hole barrier": {"bar": "missed, with an error in a change of substrate of 0.80 eV, against a bar of 0.40 and 1.71 for predicting no change", "least_change_taken_as_resolved": "0.8 eV"}}, "failed": {"a barrier's change between two metals on one substrate": "an error of 0.44 eV, against a bar of 0.40 and 0.38 for predicting no change", "work of separation": "an error in a change of 1.04 J/m², against a bar of 0.45 and 0.54 for predicting no change"}}, "known_limit": "Against measurements of liquid metals on crystals with a gap, this method's works of separation did worse than predicting no change. They are those of ideal, clean faces, and can be many times the measured ones, above all on diamond, SiC and nitrides.", "warnings": ["Nothing tests how far the two crystals would react in time, or whether this interface could be grown. Other faces, endings or oxygen contents can give very different values."], "substrate": {"formula": "MgSiN2", "space_group": "Pna2_1", "lattice_lengths_A": [5.261, 6.445, 4.974], "face": "(010)", "cells_in_the_ending": 1, "outer_planes_before_relaxing": "MgSiN, N at 0.4 Å, MgSiN at 1.7 Å, N at 2.0 Å", "on_the_relaxed_bare_face": "each element's outermost atom lies at a depth of 0.0 Å for N, 0.2 Å for Mg and 0.5 Å for Si", "hse06_gap_eV": 5.59, "r2scan_rvv10_gap_without_spin_orbit_coupling_eV": 4.77, "spin_orbit_coupling_included": false, "bare_ionisation_energy_eV": 6.52, "bare_electron_affinity_eV": 0.94}, "film": {"formula": "Rh", "space_group": "Fm-3m", "lattice_lengths_A": [3.795, 3.795, 3.795], "face": "(110)", "cells_in_the_ending": 1, "outer_planes_before_relaxing": "Rh, Rh at 1.3 Å, Rh at 2.7 Å", "note": "The lattice lengths are the unstrained crystal's, and the bare levels the strained film's.", "bare_work_function_eV": 4.61}, "fit": "8 cells of Rh(110) on 3 of MgSiN₂(010), with [1-10] along [100], in 78.5 Å² and 216 atoms; the film is strained by −1.7% and −2.0% in the plane and +1.5% along its normal", "values": {"electron_barrier_eV": 3.23, "hole_barrier_eV": 2.35, "work_of_separation_J_per_m2": 2.37, "shortest_distance_across_A": 2.04, "interface_dipole_eV": 0.44}, "standard_errors": {}, "definitions": {"electron_barrier_eV": "The substrate's conduction edge less the Fermi level.", "hole_barrier_eV": "The Fermi level less the substrate's valence edge.", "work_of_separation_J_per_m2": "The energy to part the interface into two relaxed slabs, with the film still strained.", "shortest_distance_across_A": "The shortest distance between an atom of the substrate and one of the film.", "interface_dipole_eV": "How far joining raises the film's levels against the substrate's, from where a common vacuum level puts them."}, "search": ["the learned potential PET-MAD, with D3's dispersion, relaxed 32 placings of 2 pairs of endings, and has a work of separation of 2.37 J/m² for this one", "MgSiN₂ ends, before relaxing and in one cell of its face, in MgSiN, N at 0.4 Å, MgSiN at 1.7 Å, N at 2.0 Å"], "other_endings": ["in the same DFT with MgSiN₂ ending in another arrangement of the same planes, which ranks 0.11 J/m² behind: electron barrier 3.12 eV, hole barrier 2.47 eV, dipole +0.58 eV and work of separation 2.44 J/m², with a bare ionisation energy of 6.50 eV for MgSiN₂ and Rh–N nearest across (its joined cell's furthest atom, of N, moved 0.41 Å)"], "bonding": "shortest distance across 2.04 Å (Rh–N, the film's atom first); contacts within 1.17 times their covalent radii and 0.7 Å of both atoms' shortest: Rh–N 7.6 per nm² at 2.04–2.26 Å, Rh–Si 5.1 per nm² at 2.28–2.63 Å, Rh–Mg 3.8 per nm² at 2.43–2.68 Å", "structure": {"cell_A": [[0.0, 5.261, 0.0], [-14.922, 0.0, 0.0], [0.0, 0.0, 44.8]], "symbols": "N Si Mg N N Mg Si N N Si Mg N N Mg Si N N Si Mg N N Mg Si N N Si Mg N N Mg Si N N Si Mg N N Mg Si N N Si Mg N N Mg Si N N Si Mg N N Mg Si N N Si Mg N N Mg Si N N Si Mg N N Mg Si N N Si Mg N N Mg Si N N Si Mg N N Mg Si N N Si Mg N N Mg Si N N Si Mg N N Mg Si N N Si Mg N N Mg Si N N Si Mg N N Mg Si N N Si Mg N N Mg Si N N Si Mg N N Mg Si N N Si Mg N N Mg Si N Rh Rh Rh Rh Rh Rh Rh Rh Rh Rh Rh Rh Rh Rh Rh Rh Rh Rh Rh Rh Rh Rh Rh Rh Rh Rh Rh Rh Rh Rh Rh Rh Rh Rh Rh Rh Rh Rh Rh Rh Rh Rh Rh Rh Rh Rh Rh Rh Rh Rh Rh Rh Rh Rh Rh Rh Rh Rh Rh Rh Rh Rh Rh Rh Rh Rh Rh Rh Rh Rh Rh Rh", "substrate_atoms": 144, "positions_from_the_learned_potential_A": [[-7.05, 2.1, 7.14], [-7.6, 0.65, 7.64], [-5.03, 2.17, 7.3], [-9.23, 0.27, 7.54], [-6.75, 4.99, 8.77], [-7.47, 3.12, 8.88], [-5.02, 4.89, 8.94], [-9.57, 3.2, 9.12], [-9.57, 0.57, 10.36], [-5.04, 2.27, 10.54], [-7.46, 0.45, 10.6], [-6.77, 2.39, 10.73], [-9.25, 2.89, 11.97], [-4.98, 4.82, 12.14], [-7.53, 3.0, 12.16], [-7.08, 4.69, 12.35], [-7.08, 2.06, 13.57], [-7.53, 0.37, 13.77], [-4.98, 2.19, 13.78], [-9.25, 0.26, 13.96], [-6.77, 5.0, 15.19], [-7.46, 3.07, 15.37], [-5.04, 4.89, 15.38], [-9.57, 3.2, 15.58], [-9.57, 0.57, 16.8], [-5.04, 2.26, 16.99], [-7.46, 0.44, 17.01], [-6.77, 2.37, 17.18], [-9.25, 2.89, 18.41], [-4.98, 4.82, 18.59], [-7.53, 3.0, 18.61], [-7.08, 4.69, 18.8], [-7.08, 2.06, 20.02], [-7.54, 0.37, 20.19], [-4.98, 2.17, 20.22], [-9.26, 0.26, 20.42], [-6.75, 4.97, 21.56], [-7.51, 3.09, 21.77], [-5.04, 4.86, 21.79], [-9.59, 3.23, 22.06], [-9.55, 0.62, 23.26], [-5.07, 2.22, 23.4], [-7.39, 0.48, 23.29], [-6.79, 2.36, 23.55], [-9.26, 2.87, 24.94], [-4.96, 4.82, 25.04], [-7.51, 3.01, 24.97], [-7.12, 4.7, 24.98], [-2.08, 2.1, 7.14], [-2.63, 0.65, 7.64], [-0.06, 2.17, 7.3], [-4.25, 0.27, 7.54], [-1.77, 4.99, 8.77], [-2.5, 3.12, 8.88], [-0.04, 4.89, 8.94], [-4.6, 3.2, 9.12], [-4.59, 0.57, 10.36], [-0.07, 2.27, 10.54], [-2.48, 0.45, 10.6], [-1.79, 2.39, 10.73], [-4.28, 2.89, 11.97], [-0.0, 4.82, 12.14], [-2.55, 3.0, 12.16], [-2.1, 4.69, 12.35], [-2.1, 2.06, 13.57], [-2.55, 0.37, 13.77], [-0.0, 2.19, 13.78], [-4.28, 0.26, 13.96], [-1.79, 5.0, 15.19], [-2.49, 3.07, 15.37], [-0.06, 4.89, 15.38], [-4.59, 3.2, 15.58], [-4.59, 0.57, 16.8], [-0.06, 2.26, 16.99], [-2.49, 0.44, 17.01], [-1.79, 2.37, 17.18], [-4.28, 2.89, 18.41], [-0.0, 4.82, 18.59], [-2.55, 3.0, 18.61], [-2.1, 4.69, 18.8], [-2.1, 2.06, 20.02], [-2.54, 0.37, 20.2], [-14.91, 2.18, 20.23], [-4.26, 0.25, 20.39], [-1.78, 5.01, 21.62], [-2.48, 3.1, 21.77], [-0.05, 4.89, 21.82], [-4.58, 3.19, 22.01], [-4.65, 0.55, 23.2], [-0.04, 2.23, 23.41], [-2.58, 0.52, 23.38], [-1.76, 2.36, 23.57], [-4.29, 2.84, 24.8], [-0.19, 4.81, 24.92], [-2.6, 3.12, 24.83], [-2.22, 4.75, 25.05], [-12.03, 2.1, 7.14], [-12.57, 0.65, 7.64], [-10.01, 2.17, 7.3], [-14.2, 0.27, 7.54], [-11.72, 4.99, 8.77], [-12.45, 3.12, 8.88], [-9.99, 4.89, 8.94], [-14.54, 3.2, 9.12], [-14.54, 0.57, 10.36], [-10.02, 2.27, 10.54], [-12.43, 0.45, 10.6], [-11.74, 2.39, 10.73], [-14.23, 2.89, 11.97], [-9.95, 4.82, 12.14], [-12.5, 3.0, 12.16], [-12.05, 4.69, 12.35], [-12.05, 2.06, 13.57], [-12.5, 0.37, 13.77], [-9.95, 2.19, 13.78], [-14.23, 0.26, 13.96], [-11.74, 5.0, 15.19], [-12.44, 3.07, 15.37], [-10.01, 4.89, 15.38], [-14.54, 3.2, 15.58], [-14.54, 0.57, 16.8], [-10.01, 2.26, 16.99], [-12.44, 0.44, 17.01], [-11.74, 2.37, 17.18], [-14.23, 2.89, 18.41], [-9.95, 4.82, 18.59], [-12.5, 3.0, 18.61], [-12.05, 4.69, 18.8], [-12.05, 2.06, 20.02], [-12.49, 0.37, 20.23], [-9.96, 2.2, 20.24], [-14.22, 0.25, 20.4], [-11.75, 5.05, 21.69], [-12.42, 3.09, 21.84], [-10.03, 4.92, 21.87], [-14.52, 3.2, 22.02], [-14.51, 0.56, 23.22], [-10.02, 2.3, 23.49], [-12.41, 0.48, 23.62], [-11.74, 2.45, 23.71], [-14.21, 2.89, 24.82], [-9.18, 5.11, 25.16], [-12.49, 3.11, 25.14], [-12.36, 4.81, 25.51], [-10.5, 2.33, 37.66], [-8.63, 3.64, 36.42], [-10.5, 4.96, 35.04], [-8.63, 3.65, 33.66], [-10.5, 2.33, 32.35], [-8.63, 3.65, 31.01], [-10.43, 2.33, 29.62], [-8.7, 3.64, 28.18], [-10.53, 2.4, 26.68], [-6.77, 2.33, 37.66], [-4.9, 3.64, 36.42], [-6.77, 4.96, 35.04], [-4.9, 3.65, 33.66], [-6.77, 2.33, 32.35], [-4.9, 3.65, 30.98], [-6.79, 2.33, 29.66], [-4.91, 3.62, 28.26], [-6.77, 2.28, 26.99], [-3.04, 2.33, 37.66], [-1.17, 3.64, 36.42], [-3.04, 4.96, 35.04], [-1.17, 3.65, 33.66], [-3.04, 2.33, 32.35], [-1.18, 3.65, 30.99], [-3.02, 2.32, 29.58], [-1.12, 3.64, 28.15], [-3.13, 2.29, 26.89], [-14.23, 2.33, 37.66], [-12.36, 3.64, 36.42], [-14.23, 4.96, 35.04], [-12.36, 3.65, 33.66], [-14.23, 2.33, 32.35], [-12.37, 3.64, 31.02], [-14.29, 2.32, 29.58], [-12.34, 3.6, 28.43], [-14.13, 2.34, 26.87], [-10.5, 4.96, 37.66], [-8.63, 1.01, 36.42], [-10.5, 2.33, 35.04], [-8.63, 1.02, 33.66], [-10.5, 4.96, 32.35], [-8.63, 1.01, 31.0], [-10.48, 4.97, 29.63], [-8.7, 1.01, 28.16], [-10.86, 5.01, 26.93], [-6.77, 4.96, 37.66], [-4.9, 1.01, 36.42], [-6.77, 2.33, 35.04], [-4.9, 1.02, 33.66], [-6.77, 4.96, 32.35], [-4.9, 1.01, 30.98], [-6.81, 4.95, 29.6], [-4.92, 0.96, 28.28], [-6.8, 4.95, 26.98], [-3.04, 4.96, 37.66], [-1.17, 1.01, 36.42], [-3.04, 2.33, 35.04], [-1.17, 1.02, 33.66], [-3.04, 4.96, 32.35], [-1.18, 1.02, 30.99], [-3.0, 4.95, 29.58], [-1.13, 1.0, 28.15], [-2.99, 4.96, 26.95], [-14.23, 4.96, 37.66], [-12.36, 1.01, 36.42], [-14.23, 2.33, 35.04], [-12.36, 1.02, 33.66], [-14.23, 4.96, 32.35], [-12.37, 1.02, 31.02], [-14.26, 4.96, 29.64], [-12.33, 1.12, 28.41], [-13.9, 5.0, 27.03]], "relaxed_positions_A": [[-7.05, 2.1, 7.14], [-7.6, 0.65, 7.64], [-5.03, 2.17, 7.3], [-9.23, 0.27, 7.54], [-6.75, 4.99, 8.77], [-7.47, 3.12, 8.88], [-5.02, 4.89, 8.94], [-9.57, 3.2, 9.12], [-9.57, 0.57, 10.36], [-5.04, 2.27, 10.54], [-7.46, 0.45, 10.6], [-6.77, 2.39, 10.73], [-9.25, 2.89, 11.97], [-4.98, 4.82, 12.14], [-7.53, 3.0, 12.16], [-7.08, 4.69, 12.35], [-7.08, 2.06, 13.57], [-7.53, 0.37, 13.77], [-4.98, 2.19, 13.78], [-9.25, 0.26, 13.96], [-6.77, 5.0, 15.19], [-7.46, 3.07, 15.37], [-5.04, 4.89, 15.38], [-9.57, 3.2, 15.58], [-9.57, 0.57, 16.8], [-5.04, 2.26, 16.99], [-7.46, 0.44, 17.01], [-6.77, 2.37, 17.18], [-9.25, 2.89, 18.41], [-4.98, 4.82, 18.59], [-7.53, 3.0, 18.61], [-7.08, 4.69, 18.8], [-7.08, 2.06, 20.02], [-7.54, 0.37, 20.19], [-4.98, 2.17, 20.22], [-9.27, 0.26, 20.42], [-6.76, 4.96, 21.57], [-7.51, 3.08, 21.78], [-5.05, 4.86, 21.8], [-9.6, 3.22, 22.07], [-9.55, 0.61, 23.26], [-5.07, 2.22, 23.41], [-7.39, 0.47, 23.32], [-6.79, 2.36, 23.56], [-9.26, 2.85, 24.95], [-4.95, 4.81, 25.06], [-7.51, 2.99, 25.01], [-7.14, 4.7, 25.02], [-2.08, 2.1, 7.14], [-2.63, 0.65, 7.64], [-0.06, 2.17, 7.3], [-4.25, 0.27, 7.54], [-1.77, 4.99, 8.77], [-2.5, 3.12, 8.88], [-0.04, 4.89, 8.94], [-4.6, 3.2, 9.12], [-4.59, 0.57, 10.36], [-0.07, 2.27, 10.54], [-2.48, 0.45, 10.6], [-1.79, 2.39, 10.73], [-4.28, 2.89, 11.97], [-0.0, 4.82, 12.14], [-2.55, 3.0, 12.16], [-2.1, 4.69, 12.35], [-2.1, 2.06, 13.57], [-2.55, 0.37, 13.77], [-0.0, 2.19, 13.78], [-4.28, 0.26, 13.96], [-1.79, 5.0, 15.19], [-2.49, 3.07, 15.37], [-0.06, 4.89, 15.38], [-4.59, 3.2, 15.58], [-4.59, 0.57, 16.8], [-0.06, 2.26, 16.99], [-2.49, 0.44, 17.01], [-1.79, 2.37, 17.18], [-4.28, 2.89, 18.41], [-0.0, 4.82, 18.59], [-2.55, 3.0, 18.61], [-2.1, 4.69, 18.8], [-2.1, 2.06, 20.02], [-2.54, 0.37, 20.21], [-14.91, 2.19, 20.23], [-4.27, 0.25, 20.4], [-1.78, 5.01, 21.63], [-2.48, 3.09, 21.78], [-0.05, 4.89, 21.83], [-4.58, 3.18, 22.01], [-4.66, 0.54, 23.21], [-0.03, 2.23, 23.43], [-2.59, 0.51, 23.38], [-1.76, 2.36, 23.59], [-4.29, 2.83, 24.81], [-0.22, 4.81, 24.94], [-2.61, 3.1, 24.86], [-2.25, 4.75, 25.06], [-12.03, 2.1, 7.14], [-12.57, 0.65, 7.64], [-10.01, 2.17, 7.3], [-14.2, 0.27, 7.54], [-11.72, 4.99, 8.77], [-12.45, 3.12, 8.88], [-9.99, 4.89, 8.94], [-14.54, 3.2, 9.12], [-14.54, 0.57, 10.36], [-10.02, 2.27, 10.54], [-12.43, 0.45, 10.6], [-11.74, 2.39, 10.73], [-14.23, 2.89, 11.97], [-9.95, 4.82, 12.14], [-12.5, 3.0, 12.16], [-12.05, 4.69, 12.35], [-12.05, 2.06, 13.57], [-12.5, 0.37, 13.77], [-9.95, 2.19, 13.78], [-14.23, 0.26, 13.96], [-11.74, 5.0, 15.19], [-12.44, 3.07, 15.37], [-10.01, 4.89, 15.38], [-14.54, 3.2, 15.58], [-14.54, 0.57, 16.8], [-10.01, 2.26, 16.99], [-12.44, 0.44, 17.01], [-11.74, 2.37, 17.18], [-14.23, 2.89, 18.41], [-9.95, 4.82, 18.59], [-12.5, 3.0, 18.61], [-12.05, 4.69, 18.8], [-12.05, 2.06, 20.02], [-12.5, 0.37, 20.23], [-9.96, 2.2, 20.24], [-14.22, 0.25, 20.4], [-11.76, 5.05, 21.69], [-12.42, 3.08, 21.86], [-10.03, 4.92, 21.87], [-14.52, 3.2, 22.04], [-14.51, 0.56, 23.23], [-10.03, 2.28, 23.5], [-12.42, 0.47, 23.64], [-11.74, 2.44, 23.73], [-14.2, 2.89, 24.85], [-9.23, 5.03, 25.13], [-12.48, 3.1, 25.17], [-12.34, 4.81, 25.54], [-10.47, 2.34, 37.68], [-8.61, 3.65, 36.44], [-10.48, 4.97, 35.07], [-8.61, 3.66, 33.69], [-10.48, 2.34, 32.38], [-8.61, 3.66, 31.02], [-10.42, 2.35, 29.64], [-8.66, 3.65, 28.23], [-10.52, 2.42, 26.78], [-6.74, 2.34, 37.68], [-4.88, 3.65, 36.44], [-6.75, 4.97, 35.07], [-4.88, 3.66, 33.69], [-6.75, 2.34, 32.38], [-4.88, 3.66, 31.01], [-6.76, 2.34, 29.68], [-4.89, 3.65, 28.3], [-6.73, 2.29, 27.03], [-3.01, 2.34, 37.68], [-1.15, 3.65, 36.44], [-3.02, 4.97, 35.07], [-1.15, 3.66, 33.69], [-3.02, 2.34, 32.38], [-1.16, 3.66, 31.01], [-3.01, 2.34, 29.61], [-1.11, 3.65, 28.21], [-3.1, 2.31, 26.95], [-14.2, 2.34, 37.68], [-12.34, 3.65, 36.44], [-14.21, 4.97, 35.07], [-12.34, 3.66, 33.69], [-14.21, 2.34, 32.38], [-12.35, 3.66, 31.04], [-14.25, 2.34, 29.61], [-12.32, 3.64, 28.44], [-14.11, 2.36, 26.93], [-10.47, 4.97, 37.68], [-8.61, 1.02, 36.44], [-10.48, 2.34, 35.07], [-8.61, 1.03, 33.69], [-10.48, 4.97, 32.38], [-8.61, 1.02, 31.02], [-10.46, 4.98, 29.66], [-8.67, 1.02, 28.21], [-10.82, 5.02, 26.97], [-6.74, 4.97, 37.68], [-4.88, 1.02, 36.44], [-6.75, 2.34, 35.07], [-4.88, 1.03, 33.69], [-6.75, 4.97, 32.38], [-4.88, 1.02, 31.01], [-6.78, 4.96, 29.63], [-4.89, 0.98, 28.31], [-6.78, 4.96, 27.01], [-3.01, 4.97, 37.68], [-1.15, 1.02, 36.44], [-3.02, 2.34, 35.07], [-1.15, 1.03, 33.69], [-3.02, 4.97, 32.38], [-1.16, 1.03, 31.01], [-2.99, 4.96, 29.61], [-1.12, 1.02, 28.22], [-2.96, 4.97, 26.98], [-14.2, 4.97, 37.68], [-12.34, 1.02, 36.44], [-14.21, 2.34, 35.07], [-12.34, 1.03, 33.69], [-14.21, 4.97, 32.38], [-12.35, 1.03, 31.04], [-14.22, 4.97, 29.68], [-12.32, 1.1, 28.42], [-13.93, 5.02, 27.05]], "largest_force_eV_per_A": 0.038}, "run_times": ["structure search with the learned potential PET-MAD and D3 (216 atoms): 901 s on 16 vCPUs (AMD EPYC).", "r²SCAN+rVV10 potentials and edges of a bulk crystal in our DFT code (16 atoms): 6 s on 16 vCPUs (AMD EPYC).", "HSE06 band edges of a bulk crystal in our DFT code (16 atoms): 16 s on 16 vCPUs (AMD EPYC).", "r²SCAN+rVV10 relaxation of a slab in our DFT code, 5 runs (72 to 216 atoms): 44 to 887 s each on 16 vCPUs (AMD EPYC, Intel Xeon).", "r²SCAN+rVV10 single point of a slab in our DFT code, 5 runs (72 to 216 atoms): 42 to 685 s each on 16 vCPUs (AMD EPYC, Intel Xeon)."]}